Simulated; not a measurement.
{"formula": "SrGe2O5", "space_group": "P-1", "property": "phonon spectrum", "method": {"name": "harmonic phonons by finite displacements in r²SCAN", "program": "The DFT code for the forces and phonopy 4.13 for the interpolation, with our own scripts for the force constants and sums", "known_error": "In our tests of r²SCAN on insulators without moments, the highest optical frequency at Γ, without any longitudinal shift, was typically 1.3% from the measured one (91 crystals) and the entropy at 298 K 1.2% (62), with nine in ten within about 6 and 4%, but one soft polar mode was 30% too low."}, "notes": ["The force constants are from frozen waves at 8 distinct wavevectors, on a superlattice that is at least 11 Å across.", "The LO–TO splitting is from Born charges and ε∞ found by perturbation theory with r²SCAN.", "The sums over the modes are given whether or not the crystal survives to each temperature, and leave out anharmonicity and thermal expansion.", "An instability between the calculated wavevectors could be missed, as could a weak one to a uniform strain.", "The Debye temperature is that of a Debye spectrum with the same mean frequency, and can lie far from the usual one, which rests on the sound waves.", "The dispersion's lines are in the reciprocal axes of the conventional cell, and run from Γ up to the wave that doubles the primitive cell. A point with * is interpolated, which is least sure for the lowest branches, and can make a real mode imaginary. At ζ = 0 the longitudinal modes have their shift for that direction.", "Wavevectors q are in the reciprocal axes of the conventional cell.", "The remaining notes are on the crystal's structure and ground state.", "The gap in r²SCAN is typically 20 to 30% too narrow, by our tests."], "values": {"has_imaginary_modes": false, "highest_frequency_cm-1": 865, "optical_frequencies_at_gamma_cm-1": [78, 120, 124, 140, 156, 164, 164, 192, 212, 219, 225, 226, 252, 261, 266, 285, 288, 296, 302, 311, 324, 333, 345, 351, 378, 400, 411, 436, 437, 454, 473, 476, 484, 523, 536, 628, 674, 681, 710, 712, 728, 787, 790, 798, 850], "frequencies_at_zone_boundary_cm-1": {"q = (0, 1/2, 0)": [62, 92, 96, 120, 128, 129, 141, 154, 176, 178, 181, 198, 210, 216, 221, 241, 247, 266, 284, 291, 301, 316, 322, 334, 337, 347, 350, 380, 402, 422, 422, 448, 454, 473, 504, 517, 520, 561, 653, 679, 687, 710, 746, 766, 781, 800, 807, 855], "q = (1/2, 1/2, 1/2)": [63, 103, 116, 122, 128, 136, 150, 158, 167, 186, 200, 202, 218, 220, 236, 248, 261, 264, 270, 279, 293, 310, 321, 337, 352, 357, 374, 381, 391, 396, 420, 430, 472, 486, 494, 515, 526, 528, 658, 676, 695, 714, 745, 759, 775, 781, 841, 852], "q = (1/2, 1/2, 0)": [66, 86, 90, 121, 122, 145, 147, 151, 164, 174, 189, 200, 234, 241, 244, 248, 258, 264, 274, 280, 290, 294, 315, 324, 353, 358, 369, 390, 406, 412, 422, 426, 452, 495, 495, 512, 538, 553, 618, 695, 700, 705, 762, 770, 780, 794, 820, 841], "q = (1/2, 0, 0)": [67, 97, 98, 122, 125, 133, 140, 160, 160, 178, 181, 195, 205, 212, 226, 238, 252, 269, 277, 286, 310, 311, 326, 333, 346, 348, 364, 388, 396, 418, 421, 445, 457, 468, 496, 518, 524, 557, 646, 690, 701, 716, 733, 754, 791, 797, 805, 846], "q = (0, 0, 1/2)": [72, 84, 89, 89, 133, 139, 148, 154, 168, 181, 204, 213, 217, 225, 237, 252, 258, 264, 276, 283, 287, 293, 323, 324, 332, 347, 391, 394, 400, 404, 429, 444, 463, 465, 481, 498, 527, 531, 669, 677, 695, 708, 726, 726, 791, 796, 849, 850], "q = (0, 1/2, 1/2)": [75, 102, 110, 124, 131, 133, 137, 153, 163, 189, 196, 209, 211, 215, 240, 246, 253, 272, 276, 280, 280, 303, 319, 331, 345, 362, 365, 378, 394, 412, 422, 429, 459, 470, 507, 525, 528, 532, 670, 672, 686, 701, 748, 755, 772, 785, 833, 865], "q = (1/2, 0, 1/2)": [86, 103, 108, 110, 131, 132, 152, 152, 163, 174, 199, 201, 205, 205, 214, 256, 259, 277, 278, 286, 295, 308, 319, 333, 346, 363, 372, 374, 378, 410, 418, 441, 454, 461, 500, 519, 538, 538, 654, 679, 703, 711, 743, 744, 771, 784, 839, 852]}, "dispersion_cm-1": {"(ζ, 0, 0)": {"ζ = 0": [0, 0, 0, 78, 121, 124, 140, 164, 164, 166, 193, 219, 225, 226, 240, 261, 265, 267, 285, 289, 296, 305, 312, 332, 345, 351, 358, 400, 405, 422, 436, 451, 454, 475, 484, 508, 523, 553, 628, 674, 705, 712, 727, 765, 788, 798, 805, 850], "ζ = 1/4*": [45, 66, 85, 101, 118, 134, 140, 143, 168, 171, 190, 202, 221, 225, 232, 246, 258, 270, 276, 285, 304, 318, 325, 327, 343, 349, 363, 381, 408, 423, 431, 442, 456, 470, 494, 513, 524, 555, 638, 681, 703, 713, 730, 761, 789, 796, 806, 848], "ζ = 1/2": [67, 97, 98, 122, 125, 133, 140, 160, 160, 178, 181, 195, 205, 212, 226, 238, 252, 269, 277, 286, 310, 311, 326, 333, 346, 348, 364, 388, 396, 418, 421, 445, 457, 468, 496, 518, 524, 557, 646, 690, 701, 716, 733, 754, 791, 797, 805, 846]}, "(0, ζ, 0)": {"ζ = 0": [0, 0, 0, 78, 121, 124, 140, 158, 164, 165, 193, 217, 219, 225, 236, 253, 261, 273, 285, 295, 296, 303, 320, 325, 345, 351, 373, 387, 400, 420, 436, 440, 454, 474, 484, 523, 534, 545, 628, 674, 693, 710, 712, 784, 790, 798, 812, 850], "ζ = 1/4*": [42, 66, 73, 111, 115, 128, 141, 154, 157, 173, 193, 205, 214, 224, 235, 246, 260, 266, 277, 288, 305, 313, 325, 331, 342, 350, 356, 373, 408, 420, 429, 447, 452, 476, 491, 519, 528, 554, 641, 676, 690, 709, 725, 782, 785, 799, 808, 853], "ζ = 1/2": [62, 92, 96, 120, 128, 129, 141, 154, 176, 178, 181, 198, 210, 216, 221, 241, 247, 266, 284, 291, 301, 316, 322, 334, 337, 347, 350, 380, 402, 422, 422, 448, 454, 473, 504, 517, 520, 561, 653, 679, 687, 710, 746, 766, 781, 800, 807, 855]}, "(0, 0, ζ)": {"ζ = 0": [0, 0, 0, 78, 124, 124, 140, 159, 164, 165, 193, 216, 219, 225, 227, 256, 261, 266, 285, 288, 296, 306, 315, 330, 345, 350, 351, 396, 400, 436, 437, 454, 462, 476, 478, 484, 523, 536, 628, 674, 681, 712, 723, 787, 789, 798, 829, 850], "ζ = 1/4*": [38, 50, 86, 97, 118, 125, 140, 161, 167, 171, 198, 214, 220, 224, 234, 249, 264, 266, 277, 284, 293, 304, 318, 324, 339, 349, 367, 393, 400, 426, 433, 450, 462, 469, 478, 493, 525, 534, 646, 677, 683, 711, 723, 762, 789, 798, 840, 852], "ζ = 1/2": [72, 84, 89, 89, 133, 139, 148, 154, 168, 181, 204, 213, 217, 225, 237, 252, 258, 264, 276, 283, 287, 293, 323, 324, 332, 347, 391, 394, 400, 404, 429, 444, 463, 465, 481, 498, 527, 531, 669, 677, 695, 708, 726, 726, 791, 796, 849, 850]}}, "density_of_states": {"bin_width_cm-1": 50, "percent_of_modes": [0, 5, 9, 10, 9, 10, 9, 7, 7, 5, 6, 1, 1, 5, 5, 6, 3, 1]}, "mean_frequency_cm-1": 386, "mean_frequency_by_element_cm-1": {"Sr": 156, "Ge": 284, "O": 473}, "debye_temperature_of_the_mean_frequency_K": 741, "widest_gap_cm-1": 51, "branch_groups": [{"branches": 38, "range_cm-1": [0, 567], "kinetic_energy_percent": {"O": 55, "Ge": 29, "Sr": 16}}, {"branches": 10, "range_cm-1": [618, 865], "kinetic_energy_percent": {"O": 90, "Ge": 10}}], "zero_point_energy_meV_per_atom": 71.8, "vibrational_free_energy_meV_per_atom": {"50 K": 72, "100 K": 70, "200 K": 62, "298 K": 47, "600 K": -34, "1000 K": -197}, "vibrational_entropy_J_per_K_mol_atoms": {"50 K": 1.0, "100 K": 4.1, "200 K": 11.5, "298 K": 18.1, "600 K": 32.7, "1000 K": 44.8}, "isochoric_heat_capacity_J_per_K_mol_atoms": {"50 K": 2.4, "100 K": 7.2, "200 K": 14.4, "298 K": 18.4, "600 K": 22.8, "1000 K": 24.1}, "isochoric_specific_heat_at_298_K_J_per_g_K": 0.471, "mean_on_site_force_constant_N_per_m": {"Sr": 154, "Ge": 476, "O": 252}, "rms_displacement_along_one_axis_at_298_K_Å": {"Sr": 0.079, "Ge": 0.062, "O": 0.078}, "rms_displacement_along_one_axis_at_0_K_Å": {"Sr": 0.039, "Ge": 0.034, "O": 0.054}, "rms_displacement_by_axis_at_298_K_Å": {"Sr": {"a": 0.071, "b": 0.077, "c": 0.092}, "Ge": {"a": 0.064, "b": 0.059, "c": 0.058}, "O": {"a": 0.078, "b": 0.076, "c": 0.08}}}, "structure": {"cell": {"a": 5.565, "b": 5.632, "c": 6.936, "alpha": 105.64, "beta": 101.31, "gamma": 106.67}, "sites": [["Sr", "2i", 0.3459, 0.6777, 0.2216], ["Ge", "1a", 0, 0, 0], ["Ge", "1b", 0, 0, 0.5], ["Ge", "2i", 0.3018, 0.6818, 0.7314], ["O", "2i", 0.0385, 0.9141, 0.2362], ["O", "2i", 0.0797, 0.695, 0.8798], ["O", "2i", 0.2444, 0.3592, 0.5698], ["O", "2i", 0.2899, 0.8852, 0.5803], ["O", "2i", 0.3885, 0.2244, 0.0834]], "relaxed_in": "r²SCAN", "starting_structure": "a guess, made by putting other elements into another crystal's structure, and relaxing or resizing it with learned potentials"}, "ground_state": {"method": "r²SCAN", "program": "dft", "energy_above_hull_meV_per_atom": 10, "magnetic_order": "none"}, "notes_on_the_results": {"notes": ["The optical frequencies at Γ are without the shift of the longitudinal modes, which takes none above the highest.", "The zone's boundary is listed only where a wave doubles the cell. The softest mode there has 44% of its kinetic energy on Sr, 35% on Ge and 21% on O, and moves the atoms mostly along c. Sr moves furthest."]}, "run_times": {"this_property": ["r²SCAN single point, 55 runs (16 atoms, 96 k-points): 23 to 34 s each on 4 vCPUs (AMD EPYC), summing to 27 min.", "r²SCAN single point, 177 runs (32 atoms, 48 k-points): 13 to 39 s each on 16 vCPUs, summing to 60 min.", "r²SCAN DFPT permittivity and Born charges with their ground state (16 atoms, 48 k-points, further k-points of its own for the field's response): 23 s on 16 vCPUs (AMD EPYC).", "phonopy, phonon spectrum and thermal properties from given force constants (16 atoms): 8 s on 4 vCPUs (AMD EPYC).", "phonopy, phonon density of states from given force constants (16 atoms): 5 s on 4 vCPUs (AMD EPYC).", "phonopy, phonon dispersion from given force constants (16 atoms): 2 s on 4 vCPUs (AMD EPYC).", "Together these used 18 vCPU-hours."]}}